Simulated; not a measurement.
{"property": "local vibrational modes of a defect", "host": "β-Si₃N₄", "formula": "Si3N4", "defect": "N on a site of Si", "symbol": "N_Si", "charge": "0", "space_group_of_the_host": "P6_3/m", "series": ["Local modes of an atom on a site of Si in β-Si₃N₄", "Local modes of N_Si in β-Si₃N₄, by charge", "Local modes of N_Si(0) across hosts"], "method": "Every value is calculated by DFT, and not measured, in the plane-wave PAW program VASP 6.6.1, and is in the meta-GGA r²SCAN unless it's under another method's name. The cell has 84 sites, on the lattice of r²SCAN in our DFT code, with one mean-value k-point, a cutoff of 500 eV and the PAW files N_GW_new and Si. Each run began with a rough one in PBEsol. The form and spin that it starts from were the lowest at this charge in HSE06, in a search of many sites, shapes and spins in our DFT code, in which this charge is stable for some Fermi levels. That leaves out states whose carrier spreads into the host's bands. Such a search misses a lower form in about 4% of cases. r²SCAN relaxed that start, and moved the light atom (N#1) by ±0.02 Å along three axes. The other force constants began as the perfect supercell's in r²SCAN, with guessed springs for new bonds. Those that a local mode needs were then calculated, by further moves along it, until at least 95% of it lay along calculated moves. That analysis is by our own code. To compare methods, the screened hybrid HSE06 and the GGAs PBEsol and RPBE were each set to relax the defect in that cell, and to move it there along the highest of those modes, up to three (only the highest of a degenerate set), allowing for a small change in their shape. All keep that one lattice. Each method's own would change its values. There is no dispersion term, spin–orbit coupling, temperature or zero-point expansion of the lattice.", "lab_check": "For modes of heavier atoms, r²SCAN passed a check against 45 measured lines in semiconductors, with none in an oxide. It found no mode for one. Its harmonic values of the rest were 2.0% off on average and 9% at worst, and its changes between defects in one host were 8% off, with the right sign in 269 of the 270 that were over 3%. HSE06 was about 2% off, and PBEsol and RPBE 3 to 4% too low. Over both H and heavier atoms, 45 isotope shifts were 4.6% off. Most of the measured lines were read in abstracts, reviews and tables, and no mode in a gap of the host's bands was among them.", "known_error": "In 95 defects in oxides, nitrides and other crystals with wide gaps, a cell of about twice this size changed local modes by 0.5% on average and 2.6% at most, but for one that relaxed otherwise. A 2×2×2 k-mesh changed those of about 120 defects by 0.2% on average and 3% at most. Harder PAW files at 950 eV changed 115 defects' modes by 0.5% on average and 7% at most. Moving every atom changed three defects' by at most 0.2%. A mode near a band's edge can count as local in one cell and not in another, and one can be missed if it's weakly localised, above all in a gap, or if it lies mostly on a displaced neighbour. Under 1,000 cm⁻¹ HSE06's values, which come from its forces, are now and then rough. ", "definitions": "A local mode here lies outside the perfect crystal's phonon bands (over 1% above their top, or in a gap and 2.5% clear of them), and has at least 30% of its kinetic energy on the light atoms and their neighbours. The defect's other atoms may have modes of their own, which are given apart, and only where they were calculated and lie over 2% above the bands. The point group is that of the atoms within about 3 Å of the defect, to 0.05 Å. Modes that it makes degenerate are given as one, at their mean, since the cell's shape and its k-points can split them, and can lower the point group too. Wavenumbers are harmonic unless they're called anharmonic, and are for each element's commonest isotope. Whether a mode shows in infrared absorption or Raman scattering isn't calculated. A light atom's force constants and own wavenumbers are with every other atom held, along its three principal axes, and aren't lines of a spectrum. Its quartiles are those of the wavenumbers among which its kinetic energy along that axis is shared once all atoms move. Inside the host's bands these are rough, since they rest mostly on the perfect crystal's force constants, and are no sharp lines. A small v is a vacancy.", "notes": ["The partly guessed force constants suggest a further mode above the host's bands, on the defect's other atoms, and higher than the local modes. It wasn't calculated, and may be false.", "HSE06 has no value for a mode that may mix strongly with others in that method, or that it found unstable.", "PBEsol has no value for a mode that may mix strongly with others in that method, or that it found unstable."], "structure_in_r²SCAN": {"shape": "One N lies 0.37 Å from a 4-fold site of Si, with 3 N at 1.44 to 1.46 Å.", "point_group": "C1", "atoms_Å": {"N#1": "0.000 0.000 0.000", "N#2": "-0.064 -1.427 0.153", "N#3": "-1.289 0.661 0.184", "N#4": "0.827 0.514 -1.094", "N#5": "2.324 2.594 0.323", "Si#6": "0.221 0.121 3.200", "N#7": "1.085 0.624 1.897"}, "largest_force_left_eV/Å": 0.003}, "electrons_in_r²SCAN": {"net_spin_μB": 1, "moments_in_the_atoms'_spheres_μB": {"N#1": 0.39, "N#2": 0.08, "N#7": 0.2}, "least_gap_within_one_spin_at_the_k_point_eV": 1.68, "energies_of_other_net_spins_above_it_unrelaxed_eV": {"3 μB": 3.73}}, "top_of_the_host's_phonon_bands_in_r²SCAN": "1121 cm⁻¹, from the force constants of a perfect cell of 168 sites. Those lack the long-range field of the longest longitudinal optical waves, which may lie higher, or in a gap. Without that field a gap among the optical bands can also close, and a mode in it then isn't listed.", "local_modes": [{"r²SCAN_wavenumber_cm⁻¹": 830, "degeneracy": 1, "lies": "in the gap between the host's phonon bands, from 735 to 854 cm⁻¹", "motion": "It's mostly a motion of other atoms, with under a tenth of its kinetic energy on N#1.", "shares_of_its_kinetic_energy": {"N#4": 0.13, "N#3": 0.13, "N#2": 0.1, "N#5": 0.07, "N#7": 0.05, "Si#6": 0.03}, "moves_for_a_longest_of_1": {"N#1": "0.29 0.19 -0.03", "N#2": "-0.21 -0.85 0.13", "N#3": "-0.82 0.50 -0.28", "N#4": "-0.35 -0.22 -0.91", "N#5": "0.18 -0.51 0.49", "Si#6": "0.16 0.13 -0.28", "N#7": "0.22 0.22 0.57"}, "changes_of_bonds_with_those_moves": {"N#1–N#2": 1.07, "N#1–N#3": 1.08, "N#1–N#4": 0.15}, "by_method_cm⁻¹": {"r²SCAN": 830, "HSE06": 834, "PBEsol": 832, "RPBE": 830}, "methods'_range_as_%_of_their_mean": 0.5}, {"r²SCAN_wavenumber_cm⁻¹": 790, "degeneracy": 1, "lies": "in the gap between the host's phonon bands, from 735 to 854 cm⁻¹", "shares_of_its_kinetic_energy": {"N#3": 0.4, "N#1": 0.15, "N#4": 0.05, "Si#6": 0.04, "N#7": 0.04, "N#2": 0.04}, "moves_for_a_longest_of_1": {"N#1": "0.35 -0.30 -0.41", "N#2": "0.22 0.20 0.07", "N#3": "-0.47 0.24 0.85", "N#4": "-0.08 -0.07 -0.35", "Si#6": "-0.07 -0.08 0.21", "N#7": "-0.10 -0.10 -0.29"}, "changes_of_bonds_with_those_moves": {"N#1–N#2": -0.43, "N#1–N#3": 1.12, "N#1–N#4": -0.2}, "isotopes_in_r²SCAN": [{"change": "¹⁵N in place of ¹⁴N at N#1", "wavenumber_cm⁻¹": 786, "shift_cm⁻¹": -3.9}, {"change": "¹⁵N in place of ¹⁴N at N#3", "wavenumber_cm⁻¹": 780, "shift_cm⁻¹": -10.1}], "by_method_cm⁻¹": {"r²SCAN": 790, "HSE06": 800, "PBEsol": 786, "RPBE": 790}, "methods'_range_as_%_of_their_mean": 1.7}, {"r²SCAN_wavenumber_cm⁻¹": 762, "degeneracy": 1, "lies": "in the gap between the host's phonon bands, from 735 to 854 cm⁻¹, but so near them that the longest longitudinal optical waves, which the cell lacks, may reach it", "motion": "It mainly stretches N#4–N#1.", "shares_of_its_kinetic_energy": {"N#1": 0.19, "N#4": 0.19, "N#3": 0.13, "Si#6": 0.07, "N#7": 0.07, "N#2": 0.05}, "moves_for_a_longest_of_1": {"N#1": "-0.44 -0.70 0.56", "N#2": "-0.16 0.48 -0.06", "N#3": "0.43 -0.20 0.67", "N#4": "0.43 0.34 -0.82", "N#5": "0.04 -0.05 0.13", "Si#6": "0.21 -0.03 -0.36", "N#7": "0.18 0.25 0.50"}, "changes_of_bonds_with_those_moves": {"N#1–N#2": -1.25, "N#1–N#3": -0.53, "N#1–N#4": 1.9}, "isotopes_in_r²SCAN": [{"change": "¹⁵N in place of ¹⁴N at N#1", "wavenumber_cm⁻¹": 758, "shift_cm⁻¹": -4.0}], "by_method_cm⁻¹": {"r²SCAN": 762, "RPBE": 766}, "methods'_range_as_%_of_their_mean": 0.6}], "light_atoms_in_r²SCAN": [{"atom": "N#1", "neighbours_Å": {"N#2": 1.436, "N#3": 1.461, "N#4": 1.464}, "principal_axes": [{"axis": "0.32 -0.94 0.15", "force_constant_eV/Å²": 29.2, "own_wavenumber_cm⁻¹": 754, "quartiles_cm⁻¹": [610, 790, 870]}, {"axis": "0.80 0.18 -0.57", "force_constant_eV/Å²": 26.9, "own_wavenumber_cm⁻¹": 723, "quartiles_cm⁻¹": [560, 750, 790]}, {"axis": "0.51 0.30 0.81", "force_constant_eV/Å²": 12.8, "own_wavenumber_cm⁻¹": 499, "quartiles_cm⁻¹": [330, 430, 570]}]}], "bonds_by_method_Å": {"mean from N#1 to N#2, N#3 and N#4": {"r²SCAN": 1.454, "HSE06": 1.431, "PBEsol": 1.434, "RPBE": 1.452}}, "host_crystal": {"primitive_cell_Å": ["0.0000 0.0000 -2.9061", "3.8027 -6.5865 0.0000", "-7.6055 0.0000 0.0000"], "supercell_matrices": {"84 sites": [[2, 1, 0], [2, -1, -1], [-2, 0, -1]]}}, "run_times": ["r²SCAN relaxation, force constants and local modes, in VASP, in the small cell (84 atoms): 3,107 s on 16 vCPUs (Intel Xeon).", "HSE06 relaxation and displacements, in VASP, in the small cell (84 atoms): 2,758 s on 32 vCPUs (AMD EPYC).", "PBEsol relaxation and displacements, in VASP, in the small cell (84 atoms): 731 s on 16 vCPUs (AMD EPYC).", "RPBE relaxation and displacements, in VASP, in the small cell (84 atoms): 524 s on 16 vCPUs (AMD EPYC).", "r²SCAN single point at another spin, in VASP, in the small cell (84 atoms): 89 s on 16 vCPUs (Intel Xeon)."]}